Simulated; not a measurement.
{"formula": "Fr2AgF6", "space_group": "I4/mmm", "property": "band gap", "method": {"name": "HSE06, without phonons or spin–orbit coupling, but for the values that name the coupling", "program": "dft", "known_error": "We have no test on such magnets, and in our tests on 44 magnetic insulators of 3d metals HSE06 missed the measured gap by 0.7 eV on average."}, "notes": ["Whether the gap is direct is judged in the zone of the magnetic cell, which is twice as large as the crystal's primitive cell and folds its bands.", "That is with the moments along c, and is only an estimate, since a magnet's band edges may be other states in the two methods.", "The remaining notes are on the crystal's structure and ground state.", "Nearly all the compounds of Fr from which the hull is built are copies of like elements' compounds, so a missing competing phase is likelier than usual.", "r²SCAN can choose the wrong magnetic order, or give one to a crystal that really has none."], "caution": "The crystal's structure or ground state is in some doubt; see the notes after the results.", "values": {"band_gap_eV": 2.0, "gap_type": "indirect, but nearly direct", "least_direct_gap_eV": 2.01, "band_gap_with_spin_orbit_eV": 2.0, "sizes_of_the_largest_moments_within_atomic_spheres_μB": {"Ag": 0.38, "F": 0.17}}, "structure": {"cell": {"a": 6.676, "c": 8.892}, "sites": [["Fr", "4d", 0, 0.5, 0.25], ["Ag", "2a", 0, 0, 0], ["F", "4e", 0, 0, 0.2134], ["F", "8h", 0.2144, 0.2144, 0]], "relaxed_in": "r²SCAN", "starting_structure": "a guess, made by putting other elements into another crystal's structure, with its cell estimated from like compounds, by learned potentials and a fit to DFT's volumes"}, "ground_state": {"method": "r²SCAN", "program": "dft", "energy_above_hull_meV_per_atom": 0, "band_gap_eV": 0.57, "band_gap_with_spin_orbit_eV": 0.56, "magnetic_order": "antiferromagnetic", "kind_of_order_is_decided_in_this_method": false}, "notes_on_the_results": {"notes": ["Spin–orbit coupling doesn't change the gap in r²SCAN on this structure, and so is taken not to change HSE06's.", "The remaining notes are on the crystal's structure and ground state.", "The crystal's relaxation began in space group Fm-3m with 9 atoms in the primitive cell, and didn't keep that symmetry.", "The magnetic order is undecided, since the lowest states are too close to rank with confidence."]}, "run_times": {"this_property": ["HSE06 single point with band energies (18 atoms, 16 k-points, bands at 3 k-points, spin-polarised): 29 s on 32 vCPUs (Intel Xeon)."]}}